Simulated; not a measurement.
{"title": "Diffusion of Cl through MoSi₂, as an interstitial", "series": ["Cl in silicides, between the sites", "Light impurities in MoSi₂, between the sites"], "method": "Plane-wave PAW DFT in VASP 6.6.1, in a neutral periodic cell of the ideal crystal, of fixed size, with no spin–orbit coupling. The supercells have no spin, though PBEsol tested the guest's main structures for a moment. The learned potentials PET-OMat-S 1.0 and PET-MAD-S 1.6 proposed structures and shaped the optimiser's steps, and give none of the values. r²SCAN relaxed them with quicker settings: a coarse 2×2×2 k-mesh, a smearing of 0.2 eV, a cutoff of 400 eV, and softer PAW datasets, some with fewer semicore shells. Those also gave the guest's force constants, by central differences with the host held still. Its final energies are single points at 500 eV, with the recommended or harder datasets, on a 4×4×4 mesh in the coarse mesh's density (Harris's energy), extrapolated from a smearing of 0.1 eV to none. For those each structure was given any symmetry that it had within 0.1 Å, and stretched to those datasets' lattice, which was relaxed at 800 eV. r²SCAN+rVV10, PBEsol and RPBE gave single points at those structures on the coarse mesh, stretched to each one's own lattice (for r²SCAN+rVV10 only to first order, by the pressure), and take r²SCAN's correction for the mesh and its force constants. Each relaxed its own gases and elements.", "search": "Between them the potentials found 20 forms and tried 102 paths. r²SCAN's runs on those that could matter numbered 37 for single points, 3 for relaxations and 6 for searches for saddles. Each new saddle that converged was followed down to its ends. Twenty random cases were searched again, harder and from another seed but with the same potentials. They gave no path that was over 0.02 eV (1%) lower. The guest may push out a host atom that stays near, but the crystal has no other defect. In a real film, grain boundaries are often much faster than the lattice.", "definitions": "A migration barrier is the highest saddle of the lowest path found on which the guest can travel without end in those directions, over its lowest form. Directions are on the conventional cell's three axes. The diffusivity is a lone interstitial's, from harmonic transition-state theory for each hop found, summed over the crystal's network of them. It counts only the guest's own vibrations, and leaves out the host's, tunnelling, recrossing, expansion, melting and changes of phase. The theory fails where a barrier is under a few kT, and an error of 0.1 eV is 0.75 decades at 400 °C. The activation energy and D₀ are those of the tangent to ln D against 1/kT. The permeability is the interstitials' steady flux times a film's thickness, with 1 bar of each named gas on one side and no guest on the other. It assumes a dilute solution, surfaces in equilibrium with the gases, and that no compound of the guest forms, so under a reactive gas it's only a coefficient, to be scaled down to the guest's real activity. A relaxation volume is the defect's swelling of the crystal at a fixed shape: the rise in the cell's pressure times its volume, over the bulk modulus for an even scaling of the perfect crystal. A free crystal's can differ much where the crystal is anisotropic or its atoms shift under pressure, and a small one even in sign. The strain energy is roughly what the even swelling would release, and hasn't been taken off.", "known_errors": "We found no sound measurement for this sort of guest and host, so these values are unchecked. In tests, a still finer mesh moved barriers by up to 0.04 eV (3%) in eight cases, harder datasets at 600 eV by up to 0.01 eV (1%) in six, and a self-consistent density by as much in five. The fine mesh's own correction can be 0.2 eV (about 10%), so the path that the coarse one chose may not be quite the lowest. The cell's size wasn't tested. Relaxation volumes come from the coarse mesh, and were up to 12% off for five interstitials, and probably about 20% for copper's vacancy, though one doubtful test gave 50%. A hop that seemed to lie well under the highest had only one single point, which can miss its top.", "doubts": ["Some of these results are doubtful; see the notes after them."], "host": {"name": "MoSi₂", "structure": "tetragonal MoSi₂ type", "space_group": "I4/mmm (139)", "r²SCAN lattice constants, Å": [3.204, 3.204, 7.823], "r²SCAN bulk modulus, under a uniform stretch with no relaxation, GPa": 222, "supercell": "192 sites, about 15 Å or more from their images", "formation energy, eV per atom": {"r²SCAN": -0.46, "r²SCAN+rVV10": -0.49, "PBEsol": -0.6, "RPBE": -0.47}, "r²SCAN mean Bader charges, e": {"Mo": 0.13, "Si": -0.07}}, "traps": "In r²SCAN, the Mo vacancy binds this guest by 5.82 eV. In r²SCAN, the Si vacancy binds this guest by 6.92 eV. With vacancies in equilibrium, r²SCAN has at most about 10^-34 of the guests as interstitials at 400 °C. So a measured diffusivity would be that much lower, unless the guest moves faster with vacancies, which wasn't calculated. Such traps lower the effective diffusivity, but not the steady permeation by interstitials.", "values": {"migration barrier within the (0 0 1) plane, eV": {"static": {"r²SCAN": 1.26, "r²SCAN+rVV10": 1.28, "PBEsol": 1.5, "RPBE": 1.3}, "with zero-point energies": {"r²SCAN": 1.23, "r²SCAN+rVV10": 1.25, "PBEsol": 1.47, "RPBE": 1.27}}, "migration barrier in all three dimensions, eV": {"static": {"r²SCAN": 1.59, "r²SCAN+rVV10": 1.61, "PBEsol": 1.75, "RPBE": 1.57}, "with zero-point energies": {"r²SCAN": 1.55, "r²SCAN+rVV10": 1.58, "PBEsol": 1.72, "RPBE": 1.53}}, "agreement": "r²SCAN, r²SCAN+rVV10, PBEsol and RPBE put the lowest static barrier from 1.26 to 1.50 eV, a spread of 19% of r²SCAN's value.", "diffusivity in the fastest direction": {"direction, in r²SCAN at 400 °C": "within the (0 0 1) plane", "log₁₀ D, with D in m²/s": {"100 °C": {"r²SCAN": -23.4, "r²SCAN+rVV10": -23.5, "PBEsol": -26.4, "RPBE": -23.6}, "400 °C": {"r²SCAN": -16.0, "r²SCAN+rVV10": -16.0, "PBEsol": -17.4, "RPBE": -15.9}, "800 °C": {"r²SCAN": -12.6, "r²SCAN+rVV10": -12.6, "PBEsol": -13.1, "RPBE": -12.4}}, "activation energy at 400 °C, eV": {"r²SCAN": 1.22, "r²SCAN+rVV10": 1.23, "PBEsol": 1.51, "RPBE": 1.28}, "log₁₀ D₀ at 400 °C, with D₀ in m²/s": {"r²SCAN": -6.9, "r²SCAN+rVV10": -6.8, "PBEsol": -6.1, "RPBE": -6.3}}, "diffusivity in the slowest direction": {"direction, in r²SCAN at 400 °C": "along [0 0 1]", "log₁₀ D, with D in m²/s": {"100 °C": {"r²SCAN": -26.6, "r²SCAN+rVV10": -26.9, "PBEsol": -28.6, "RPBE": -25.9}, "400 °C": {"r²SCAN": -17.2, "r²SCAN+rVV10": -17.3, "PBEsol": -18.0, "RPBE": -16.6}, "800 °C": {"r²SCAN": -13.0, "r²SCAN+rVV10": -13.0, "PBEsol": -13.2, "RPBE": -12.4}}, "activation energy at 400 °C, eV": {"r²SCAN": 1.55, "r²SCAN+rVV10": 1.57, "PBEsol": 1.76, "RPBE": 1.54}, "log₁₀ D₀ at 400 °C, with D₀ in m²/s": {"r²SCAN": -5.6, "r²SCAN+rVV10": -5.6, "PBEsol": -4.8, "RPBE": -5.0}}, "log₁₀ of the permeability in the fastest direction, in atoms m⁻¹ s⁻¹": {"under Cl₂": {"100 °C": {"r²SCAN": -111.0, "r²SCAN+rVV10": -109.6, "PBEsol": -104.9, "RPBE": -108.2}, "400 °C": {"r²SCAN": -53.5, "r²SCAN+rVV10": -52.7, "PBEsol": -50.1, "RPBE": -52.0}, "800 °C": {"r²SCAN": -26.9, "r²SCAN+rVV10": -26.3, "PBEsol": -24.6, "RPBE": -25.9}}, "under HCl and H₂": {"100 °C": {"r²SCAN": -124.3, "r²SCAN+rVV10": -122.8, "PBEsol": -117.7, "RPBE": -120.6}, "400 °C": {"r²SCAN": -61.1, "r²SCAN+rVV10": -60.3, "PBEsol": -57.4, "RPBE": -59.1}, "800 °C": {"r²SCAN": -31.7, "r²SCAN+rVV10": -31.2, "PBEsol": -29.4, "RPBE": -30.5}}}}, "the lowest form, in r²SCAN": {"form": "The guest lies 1.65 Å from the nearest site, which is one of Si.", "guest's nearest atoms' distances, Å": {"Mo": [2.18, 2.18], "Si": [2.21, 2.21, 2.58, 2.58, 2.73, 2.73]}, "guest's Bader charge, e": -1.14, "guest's Bader volume, Å³": 13.7, "quanta of the guest's vibrations, meV": [30, 46, 63], "relaxation volume, Å³": 25.1, "strain energy of the fixed cell, eV": 0.17, "atoms around the guest (x y z from it, Å)": "Mo -1.91 0.00 1.05; Mo 1.91 0.00 1.05; Si 0.00 2.12 -0.62; Si 0.00 -2.12 -0.62; Si 1.78 0.00 -1.86; Si -1.78 0.00 -1.86; Si 0.00 -1.57 2.23; Si 0.00 1.57 2.23; Mo 0.00 -1.62 -3.03; Mo 0.00 1.62 -3.03"}, "the highest saddle for travel within the (0 0 1) plane, in r²SCAN": {"on a hop in which": "an atom of Si moves 1.61 Å and an atom of Si moves 1.45 Å", "form": "The guest is on a site of Si, 0.4 Å from its centre. Site with no atom of its own within 0.7 Å: Si (2.7 Å from the guest). An atom of Si (2.2 Å from the guest) lies off the sites, or shares one. An atom of Si (3.5 Å from the guest) lies off the sites, or shares one.", "guest's nearest atoms' distances, Å": {"Si": [2.16, 2.5, 2.5], "Mo": [2.45, 2.65, 2.68]}, "guest's Bader charge, e": -0.9, "guest's Bader volume, Å³": 14.6, "quanta of the guest's vibrations, meV": [29, 34, 35], "relaxation volume, Å³": 25.5, "strain energy of the fixed cell, eV": 0.18, "atoms around the guest (x y z from it, Å)": "Si -1.96 0.56 -0.74; Mo -0.29 -0.03 -2.43; Si 1.43 1.70 -1.14; Si 1.42 -1.73 -1.12; Mo 1.35 -1.64 1.58; Mo 1.38 1.65 1.60; Si -0.32 0.01 2.84; Si -1.97 -1.83 -1.11; Si 2.94 0.00 0.26; Mo -1.99 -1.62 1.56; Mo -2.01 1.67 1.57; Si -0.29 -3.18 0.27; Si 0.04 3.25 0.34; Si -1.91 2.84 -0.64"}, "the highest saddle for travel in all three dimensions, in r²SCAN": {"on a hop in which": "the guest moves 1.8 Å, an atom of Si moves 1.45 Å and an atom of Si moves 1.45 Å", "form": "The guest lies 1.4 Å from the nearest site, which is one of Si. Sites with no atom of their own within 0.7 Å: Si (1.4 Å from the guest), Si (1.4 Å from the guest). An atom of Si (2.1 Å from the guest) lies off the sites, or shares one. An atom of Si (2.1 Å from the guest) lies off the sites, or shares one.", "guest's nearest atoms' distances, Å": {"Si": [2.12, 2.12, 2.49, 2.49], "Mo": [2.46, 2.46]}, "guest's Bader charge, e": -1.15, "guest's Bader volume, Å³": 14.8, "quanta of the guest's vibrations across the path, meV": [29, 40], "relaxation volume, Å³": 26.2, "strain energy of the fixed cell, eV": 0.19, "atoms around the guest (x y z from it, Å)": "Si -2.02 0.47 -0.45; Si 0.47 -2.02 0.45; Mo -1.29 0.50 2.03; Mo 0.50 -1.29 -2.03; Si 2.32 0.59 -0.67; Si 0.59 2.32 0.67; Mo 0.55 2.16 -1.99; Mo 2.16 0.55 1.99; Si -1.29 -2.83 -0.77; Si -2.83 -1.29 0.77; Si -1.08 0.45 -3.18; Si 0.45 -1.08 3.18"}, "path": {"about": "These hops can be repeated without end, with any steps between forms that differ by under 0.35 Å, which are taken to have no barrier and aren't listed. Energies here are r²SCAN's with the quicker settings, which can be 0.1 eV or more off, over form A, which is the lowest. A form with no energy wasn't fully relaxed in DFT, and its shape may be a learned potential's.", "forms": {"A": {"energy, eV": 0.0, "form": "The guest lies 1.65 Å from the nearest site, which is one of Si.", "guest's nearest atoms' distances, Å": {"Mo": [2.18, 2.18], "Si": [2.21, 2.21, 2.58, 2.58, 2.73, 2.73]}}, "B": {"energy, eV": null, "form": "The guest is on a site of Si, 0.65 Å from its centre. An atom of Si (2.2 Å from the guest) lies off the sites, or shares one.", "guest's nearest atoms' distances, Å": {"Si": [2.16, 2.45, 2.46, 2.71, 2.77], "Mo": [2.34, 2.35, 2.65]}}, "C": {"energy, eV": null, "form": "The guest is on a site of Si, 0.28 Å from its centre. An atom of Si (3.6 Å from the guest) lies off the sites, or shares one.", "guest's nearest atoms' distances, Å": {"Mo": [2.42, 2.82, 2.83, 2.87, 2.89], "Si": [2.44, 2.61, 2.61, 2.65, 2.87]}}}, "hops": [{"from": "A", "to": "B", "top, eV": null, "note": "No saddle was shown to join these forms. The path is a learned potential's or a straight one, which DFT checked only by single points."}, {"from": "B", "to": "C", "in which": "an atom of Si moves 1.61 Å and an atom of Si moves 1.45 Å", "top, eV": 1.23}, {"from": "C", "to": "C", "in which": "an atom of Si moves 1.3 Å and an atom of Si moves 1.3 Å", "top, eV": 1.06}, {"from": "C", "to": "B", "in which": "an atom of Si moves 1.61 Å and an atom of Si moves 1.45 Å", "top, eV": 1.23}, {"from": "B", "to": "A", "top, eV": null, "note": "No saddle was shown to join these forms. The path is a learned potential's or a straight one, which DFT checked only by single points."}]}, "notes_on_the_results": {"doubts": ["Vacancies' energies converge slowly with the cell's size in MoSi₂ and WSi₂. ", "At a limiting saddle it's mostly the host's atoms that move, so its prefactor assumes a quantum of 20 meV for them."]}, "run_times": ["a perfect crystal, relaxed in r²SCAN in VASP, 4 runs (1 to 3 atoms): 74 to 603 s each on 32 vCPUs (AMD EPYC, Intel Xeon).", "a perfect crystal, relaxed in PBEsol in VASP, 3 runs (1 to 3 atoms): 35 to 330 s each on 32 vCPUs (AMD EPYC).", "a perfect crystal, relaxed in RPBE in VASP, 3 runs (1 to 3 atoms): 33 to 336 s each on 32 vCPUs (AMD EPYC, Intel Xeon).", "a perfect crystal, relaxed in r²SCAN+rVV10 in VASP, 3 runs (1 to 3 atoms): 50 to 656 s each on 32 vCPUs (AMD EPYC).", "a reference gas, relaxed in r²SCAN in VASP, with its vibrations, 3 runs (2 atoms): 197 to 272 s each on 16 vCPUs (AMD EPYC).", "a reference gas, relaxed in PBEsol in VASP, with its vibrations, 3 runs (2 atoms): 118 to 195 s each on 16 vCPUs (AMD EPYC).", "a reference gas, relaxed in RPBE in VASP, with its vibrations, 3 runs (2 atoms): 90 to 118 s each on 16 vCPUs (AMD EPYC).", "a reference gas, relaxed in r²SCAN+rVV10 in VASP, with its vibrations, 3 runs (2 atoms): 550 to 918 s each on 16 vCPUs (AMD EPYC).", "single points in r²SCAN and r²SCAN+rVV10 in VASP, with Bader charges by critic2, and r²SCAN's levels on the fine mesh, 9 runs (192 to 193 atoms): 5,532 to 16,185 s each on 32 vCPUs (AMD EPYC, Intel Xeon).", "a PBEsol single point in VASP, on the coarse mesh, 9 runs (192 to 193 atoms): 1,342 to 2,729 s each on 16 vCPUs (AMD EPYC, Intel Xeon).", "a RPBE single point in VASP, on the coarse mesh, 9 runs (192 to 193 atoms): 1,528 to 2,501 s each on 16 vCPUs (AMD EPYC, Intel Xeon).", "a search for forms and paths with the learned potential PET-OMat-S 1.0, which only proposes structures (193 atoms): 832 s on 8 vCPUs (AMD EPYC).", "a search for forms and paths with the learned potential PET-MAD-S 1.6, which only proposes structures (193 atoms): 2,317 s on 8 vCPUs (AMD EPYC).", "the choice of the next runs, with any further paths from the learned potential PET-OMat-S 1.0, 9 runs: 2 to 5 s each on 4 vCPUs (AMD EPYC, Intel Xeon).", "a r²SCAN single point in VASP, to screen a proposed structure, 37 runs (193 atoms): 1,358 to 2,842 s each on 16 vCPUs (AMD EPYC, Intel Xeon).", "a r²SCAN relaxation in VASP, with the guest's force constants, 3 runs (193 atoms): 5,334 to 14,768 s each on 32 vCPUs (AMD EPYC).", "a r²SCAN search for a saddle in VASP, with the guest's force constants and a descent to its ends, 6 runs (193 atoms): 11,070 to 23,965 s each on 32 vCPUs (AMD EPYC, Intel Xeon).", "PBEsol single points in VASP, with and without spin, 2 runs (193 atoms): 4,061 to 4,824 s each on 16 vCPUs (AMD EPYC, Intel Xeon)."]}